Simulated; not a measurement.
{"formula": "Ca5Sb2As2", "space_group": "Cmce", "property": "band gap", "method": {"name": "HSE06, without phonons or spin–orbit coupling, but for the values that name the coupling", "program": "dft", "known_error": "In our tests on 27 semiconductors to which it gave under 1 eV, HSE06 missed the measured gap by 0.2 eV on average."}, "notes": ["HSE06's band edges were sought on its k-mesh, at points where the ground state's bands lie at or near their edges, and where its own levels pointed to a narrower gap. So a place that symmetry doesn't fix is usually taken from those bands, and is only rough.", "The change that spin–orbit coupling makes to the gap is from HSE06 made self-consistent with it.", "Coordinates of k are in the reciprocal axes of the conventional cell."], "values": {"band_gap_eV": 0.74, "gap_type": "indirect", "valence_top_at": "zone-boundary point k = (1, 0, 0)", "conduction_bottom_at": "near k = (0.02, 0.01, 0.47)", "least_direct_gap_eV": 1.09, "least_direct_gap_at": "near k = (0.01, 0.34, 0.18)", "band_gap_with_spin_orbit_eV": 0.74, "least_direct_gap_with_spin_orbit_eV": 1.07}, "structure": {"cell": {"a": 15.677, "b": 7.915, "c": 7.961}, "sites": [["Ca", "4a", 0, 0, 0], ["Ca", "16g", 0.1527, 0.171, 0.3383], ["Sb", "8f", 0, 0.1252, 0.626], ["As", "8d", 0.198, 0, 0]], "relaxed_in": "r²SCAN+rVV10", "starting_structure": "a guess, made by putting other elements into another crystal's structure, and relaxing or resizing it with learned potentials"}, "ground_state": {"method": "r²SCAN+rVV10", "program": "dft", "energy_above_hull_meV_per_atom": 0, "band_gap_eV": 0.44, "band_gap_with_spin_orbit_eV": 0.44, "magnetic_order": "none"}, "run_times": {"this_property": ["HSE06 single point with band energies (18 atoms, 36 k-points, bands at 7 k-points): 35 s on 32 vCPUs (AMD EPYC).", "HSE06 single point with band energies (18 atoms, 3×3×3 k-mesh, bands at 3 k-points): 38 s on 16 vCPUs (AMD EPYC).", "HSE06+SOC single point with band energies (18 atoms, 3×3×3 k-mesh, bands at 3 k-points): 3.1 min on 32 vCPUs (AMD EPYC).", "Together these used 2.2 vCPU-hours."]}}